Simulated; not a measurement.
{"formula": "TiMn2B2", "space_group": "I4/mmm", "property": "plasma frequency and Fermi velocity", "method": {"name": "r²SCAN", "program": "The DFT code and BoltzTraP2 26.3.1", "known_error": "In our tests on 28 metals, its plasma frequencies missed the measured ones by 13% in the median and were mostly too high, most of all in the magnets Fe and FeSn, at 1.7 and 2.6 times the measured."}, "notes": ["BoltzTraP2 interpolated the bands from 338 irreducible k-points. The sums over the Fermi surface are at 300 K, without spin–orbit coupling. The plasma frequency is Drude's, unscreened. All electrons are taken to have one mean free path λ, which isn't calculated. Correlations that make electrons heavier are left out.", "These are the figures of the magnetic order that is given, and can change much with that order.", "The remaining notes are on the crystal's structure and ground state.", "r²SCAN can give a metal moments that are too large, or that the real one lacks, and can choose the wrong order."], "structure": {"cell": {"a": 3.354, "c": 8.957}, "sites": [["Ti", "2a", 0, 0, 0], ["Mn", "4d", 0, 0.5, 0.25], ["B", "4e", 0, 0, 0.4035]], "relaxed_in": "r²SCAN", "starting_structure": "a guess, made by putting other elements into a known structure and scaling its cell"}, "values": {"plasma_frequency_eV": 2.99, "rms_fermi_velocity_1e5_m_per_s": 2.36, "resistivity_times_mean_free_path_1e-16_ohm_m2": 13.9, "lowest_plasma_frequency_eV": 2.74, "highest_plasma_frequency_eV": 3.43, "resistivity_times_mean_free_path_along_best_axis_1e-16_ohm_m2": 10.5, "resistivity_times_mean_free_path_along_worst_axis_1e-16_ohm_m2": 16.6}, "ground_state": {"method": "r²SCAN", "program": "dft", "energy_above_hull_meV_per_atom": 213, "magnetic_order": "antiferromagnetic"}, "notes_on_the_results": {"notes": ["The plasma frequency is 2.74 eV in the ab plane and 3.43 along c, with a root mean square of 2.99. On their own k-mesh, these sums have 0.62 states per eV and atom at the Fermi level.", "The resistivity times λ is 16.6 × 10⁻¹⁶ Ω m² in the ab plane and 10.5 along c, with a harmonic mean of 13.9."]}, "run_times": {"this_property": ["r²SCAN single point with band energies (5 atoms, 1,728 k-points, bands at 153 k-points, spin-polarised): 25 s on 4 vCPUs (AMD EPYC).", "r²SCAN single point with band energies, 2 runs (5 atoms, 1,728 k-points, spin-polarised): 9 s (bands at 338 k-points) and 12 s (bands at 320 k-points) on 16 vCPUs (AMD EPYC).", "BoltzTraP2, band interpolation and Boltzmann transport, 2 runs (5 atoms, 10 bands): 6 s (153 irreducible k-points) and 6 s (338 irreducible k-points) on 4 vCPUs (AMD EPYC).", "Together these used 8.1 vCPU-minutes."]}}